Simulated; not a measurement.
{"formula": "FrCr3Se3", "space_group": "P6_3/m", "property": "relaxed structure and formation energy", "method": {"name": "r²SCAN", "program": "dft", "known_error": "On compounds other than oxides and halides in our tests, it missed measured formation enthalpies by 0.06 eV per atom and volumes by 1.6% on average."}, "notes": ["DFT took every step of the relaxation. No distortion of lower symmetry was looked for, except any that an order of spins or orbitals brings, so the crystal may be unstable against one.", "The values with spin–orbit coupling rest on a further run, with no atom moved and the spins started along c. All the others leave it out.", "The hull is built from a list of measured and predicted phases of these elements, in the same method. Most of those were relaxed by a learned potential and then loosely by DFT, which in a few left the potential's cell as it was.", "Our list of phases has no other structure of this formula, so none was compared.", "Nearly all the compounds of Fr from which the hull is built are copies of like elements' compounds, so a missing competing phase is likelier than usual.", "Francium has no stable isotope, so this crystal is radioactive.", "r²SCAN can choose the wrong magnetic order, or give one to a crystal that really has none."], "caution": "Some of these results are doubtful; see the notes after them.", "structure": {"cell": {"a": 9.784, "c": 4.548}, "sites": [["Fr", "2c", "1/3", "2/3", 0.25], ["Cr", "6h", 0.0286, 0.1908, 0.25], ["Se", "6h", 0.3201, 0.2713, 0.25]], "relaxed_in": "r²SCAN", "before_relaxation": {"source": "a guess, made by putting other elements into another crystal's structure, with its cell estimated from like compounds, by learned potentials and a fit to DFT's volumes", "space_group": "P6_3/m", "cell": {"a": 9.714, "c": 4.148}, "sites": [["Fr", "2c", "1/3", "2/3", 0.25], ["Cr", "6h", 0.0206, 0.1537, 0.25], ["Se", "6h", 0.3162, 0.2732, 0.25]]}}, "values": {"formation_energy_eV_per_atom": -0.857, "energy_above_hull_meV_per_atom": 0, "band_gap_eV": 0.88, "gap_is_direct": true, "least_direct_gap_eV": 0.88, "density_g_per_cm3": 5.43, "volume_Å3_per_atom": 26.93, "magnetic_order": "antiferromagnetic", "kind_of_order_is_decided_in_this_method": true, "net_moment_μB_per_formula_unit": 0.0, "formation_energy_with_spin_orbit_eV_per_atom": -0.857, "band_gap_with_spin_orbit_eV": 0.87, "dimensions_of_bonding": 3, "is_polar": false, "nearest_neighbours_Å": {"Cr–Se": 2.54, "Fr–Se": 3.81}, "neighbours": {"Fr": "9 Se (3 at 3.81 and 6 at 3.87 Å)", "Cr": "4 Se (1 at 2.54, 1 at 2.55 and 2 at 2.56 Å) and 6 Cr (4 at 2.87 and 2 at 3.02 Å)", "Se": "4 Cr (1 at 2.54, 1 at 2.55 and 2 at 2.56 Å) and 3 Fr (1 at 3.81 and 2 at 3.87 Å)"}, "lowest_mixture_of_other_formulas": [{"formula": "FrCr5Se8", "space_group": "C2/m", "share_of_atoms": 0.571, "formation_energy_eV_per_atom": -0.953, "structure_is_by_analogy": true}, {"formula": "Fr2CrSe2", "space_group": "Ibam", "share_of_atoms": 0.255, "formation_energy_eV_per_atom": -1.043, "structure_is_by_analogy": true}, {"formula": "Cr", "share_of_atoms": 0.173}], "energy_above_that_mixture_meV_per_atom": -47}, "notes_on_the_results": {"notes": ["Through its 4 Se, Cr shares edges with 4 Cr, and corners with 4 Cr (Cr–Se–Cr 73 to 125°). That count leaves out Fr.", "The formation energy is relative to bcc Fr (a calculated form, as the solid has never been made), antiferromagnetic bcc Cr and trigonal Se.", "The band gap is direct, at K.", "Without a U, the gap in r²SCAN of a compound with moments on an open d shell can be several times too narrow."]}, "run_times": {"relaxation_and_ground_state": ["r²SCAN single point, 5 runs (14 atoms): from 20 s (160 k-points, light settings) to 2.4 min (54 k-points, spin-polarised) on 4 vCPUs (Intel Xeon), summing to 5.7 min.", "r²SCAN single point, 38 runs: from 14 s (14 atoms, 300 k-points) to 19 min (28 atoms, 80 k-points, spin-polarised, light settings) on 16 vCPUs, summing to 1.7 h.", "r²SCAN single point (28 atoms, 80 k-points, spin-polarised, light settings): 35 min on 32 vCPUs (Intel Xeon).", "r²SCAN relaxation, 10 runs (14 atoms, spin-polarised): from 2.0 min (144 k-points, 5 steps) to 30 min (144 k-points, 9 steps) on 16 vCPUs (Intel Xeon), summing to 85 min.", "r²SCAN relaxation (28 atoms, 60 k-points, spin-polarised, 7 steps): 36 min on 32 vCPUs (Intel Xeon).", "r²SCAN relaxation, with its SCF unconverged (28 atoms, 60 k-points, spin-polarised): 8.4 min on 16 vCPUs (Intel Xeon).", "r²SCAN single point with band energies, 2 runs (14 atoms, 128 k-points, spin-polarised): 87 s (bands at 12 k-points) and 96 s (bands at 56 k-points) on 16 vCPUs (Intel Xeon).", "r²SCAN single point with band energies (14 atoms, 54 k-points, bands at 7 k-points, spin-polarised): 3.6 min on 4 vCPUs (Intel Xeon).", "r²SCAN+SOC single point with band energies (14 atoms, 54 k-points, bands at 7 k-points): 1.9 min on 16 vCPUs (AMD EPYC).", "Together these used 92 vCPU-hours."]}}